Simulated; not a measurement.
{"material": "Fm-3m MnO(100) on Fm-3m PbSe(100)", "family": "junctions of semiconductors and insulators", "design": {"substrate": "PbSe", "film": "MnO", "fit": 1}, "method": "One abrupt interface between two stoichiometric slabs in vacuum, at 0 K, with the film strained to the substrate. Indices are on the axes of each space group's standard setting. Each crystal was relaxed beforehand in r²SCAN+rVV10 in VASP. The learned potential PET-MAD ranked its faces and endings, and with D3 chose the arrangement, and but for magnetic metals and some other magnets set the film's thinning and inner displacements and each slab's far face, which DFT holds as they are. r²SCAN+rVV10 in our DFT code (PAW, 480 eV, dipole correction) relaxed up to 6 Å on each side of the interface, and the same atoms of each slab alone, for up to three pairs of endings. The values are those of the pair with the highest work of separation less the cost of its two cuts, which is the potential's less what the bare slabs gain in DFT. Band edges are those of the unstrained bulk crystals in HSE06, plus any spin–orbit shift, lined up by the atoms' potentials in each slab's middle, and followed to the interface along any field there. The spin–orbit shifts of PbSe are HSE06's own, on that build. They're how far the whole zone's edges move, against the mean potential, when the coupling is turned on.", "check_against_measurements": {"summary": "The valence offsets were compared with published measurements on 103 pairs, whatever face was measured, and the conduction offsets on 40, many of them derived from measured gaps. They were 0.91 and 0.93 eV off (root mean square). Half of the valence offsets were within 0.38 eV, but 19 missed by over 1 eV, and the worst by 3.9 eV. Sorted afterwards, those with a face that is said to be made neutral by a partly filled plane, or with a warning of a field, did no better than predicting no change, and those with a gap of over 6 eV were about 1.2 eV off. The work and the dipole are unchecked. About a fifth of the library was added after this comparison: most of its magnets, ordered alloys and semimetals, every crystal of over 24 atoms, and those with Pr, Nd or a noble gas.", "properties": {"valence offset": {"bar": "missed, with a mean error in a change of 0.92 eV, against a bar of 0.35 and 1.76 for predicting no change", "least_change_taken_as_resolved": "0.95 eV"}, "conduction offset": {"bar": "missed, with a mean error in a change of 0.70 eV, against a bar of 0.35 and 1.42 for predicting no change", "least_change_taken_as_resolved": "0.95 eV"}}}, "known_limit": "Our DFT code often warns that a k-mesh, which is shifted off Γ, lacks the crystal's symmetry. For 107 bulk crystals with that warning, the HSE06 gaps were within 0.1 eV of VASP's. Its effect on the slabs is untested.", "warnings": ["HSE06 can miss a magnet's gap by over 1 eV. It makes those of iron(III)'s and chromium(III)'s oxides too wide, and those of manganese(II)'s compounds too narrow.", "Nothing tests how far the two crystals would react in time, or whether this interface could be grown. Other faces, endings or oxygen contents can give very different values."], "caution": "Some of these results are doubtful; see the notes after them.", "substrate": {"formula": "PbSe", "space_group": "Fm-3m", "lattice_lengths_A": [6.145, 6.145, 6.145], "face": "(100)", "cells_in_the_ending": 1, "outer_planes_before_relaxing": "PbSe, PbSe at 3.1 Å", "on_the_relaxed_bare_face": "each element's outermost atom lies at a depth of 0.0 Å for Se and 0.1 Å for Pb", "hse06_gap_eV": 0.15, "r2scan_rvv10_gap_without_spin_orbit_coupling_eV": 0.57, "spin_orbit_coupling_included": true, "bare_ionisation_energy_eV": 4.52, "bare_electron_affinity_eV": 4.36}, "film": {"formula": "MnO", "space_group": "Fm-3m", "lattice_lengths_A": [4.399, 4.399, 4.399], "face": "(100)", "cells_in_the_ending": 1, "outer_planes_before_relaxing": "Mn₂O₂, Mn₂O₂ at 2.2 Å", "on_the_relaxed_bare_face": "each element's outermost atom lies at a depth of 0.0 Å for O and 0.0 Å for Mn", "space_group_note": "The group is that without the spins. The cell was relaxed in a magnetic order of lower symmetry.", "note": "The lattice lengths are the unstrained crystal's, and the bare levels the strained film's.", "hse06_gap_eV": 3.01, "r2scan_rvv10_gap_without_spin_orbit_coupling_eV": 1.68, "spin_orbit_coupling_included": false, "bare_ionisation_energy_eV": 5.03, "bare_electron_affinity_eV": 2.02}, "fit": "2 cells of MnO(100) on 2 of PbSe(100), with [011] along [001], in 37.8 Å² and 104 atoms; the film is strained by −0.2% and −2.2% in the plane and +1.3% along its normal", "values": {"valence_offset_eV": -0.48, "conduction_offset_eV": 2.37, "work_of_separation_J_per_m2": 0.72, "shortest_distance_across_A": 2.91, "interface_dipole_eV": 0.03, "alignment": "straddling (type I), with the lower conduction edge in PbSe and the higher valence edge in PbSe"}, "standard_errors": {}, "definitions": {"valence_offset_eV": "The film's valence edge less the substrate's.", "conduction_offset_eV": "The film's conduction edge less the substrate's.", "work_of_separation_J_per_m2": "The energy to part the interface into two relaxed slabs, with the film still strained.", "shortest_distance_across_A": "The shortest distance between an atom of the substrate and one of the film.", "interface_dipole_eV": "How far joining raises the film's levels against the substrate's, from where a common vacuum level puts them."}, "search": ["the learned potential PET-MAD, with D3's dispersion, relaxed 32 placings, and has a work of separation of 0.53 J/m² for this one", "PbSe ends, before relaxing and in one cell of its face, in PbSe, PbSe at 3.1 Å", "MnO ends, before relaxing and in one cell of its face, in Mn₂O₂, Mn₂O₂ at 2.2 Å", "the potential has no spin, and was given Mg in place of Mn", "in the search, magnetic MnO kept its bulk's structure throughout"], "other_endings": [], "bonding": "shortest distance across 2.91 Å (Mn–Se, the film's atom first); contacts within 1.17 times their covalent radii and 0.7 Å of both atoms' shortest: Mn–Se 5.3 per nm² at 2.91 Å, Mn–Pb 5.3 per nm² at 3.13 Å", "magnetism": ["bulk MnO is antiferromagnetic, with 4.4 µB on Mn, which came lowest from 3 collinear starts in VASP's r²SCAN before it was relaxed, by 50 meV for each magnetic atom; longer and non-collinear orders weren't tried, and the real crystal's may differ", "in our DFT code's spheres, which differ from VASP's, its magnetic atoms nearest the interface have 4.0 to 4.1 µB on Mn, against 4.1 µB on Mn at the bare face; inside the slab they have 4.1 µB on Mn", "MnO's cells are counted as magnetic ones, and its slab's moments needn't cancel", "with spins started as in the bulk, the joined cell has 0.0 µB, and its parts 0.0"], "moments_of_the_structures_atoms_bohr_magnetons": [-0.0, 0.0, -0.0, -0.0, -0.0, -0.0, -0.0, -0.0, -0.0, -0.0, -0.0, -0.0, -0.01, -0.01, -0.01, -0.0, 0.0, -0.0, 0.0, 0.0, 0.0, 0.0, 0.0, 0.0, 0.0, 0.0, 0.0, 0.0, 0.01, 0.01, 0.01, 0.0, 4.13, 0.04, -4.13, -0.04, 4.13, -0.01, -4.13, 0.01, 4.13, 0.0, -4.13, -0.0, 4.13, -0.0, -4.13, 0.0, 4.13, 0.0, -4.13, 0.0, 4.13, -0.0, -4.13, -0.0, 4.13, -0.0, -4.13, 0.0, 4.12, 0.02, -4.11, 0.0, 4.01, -0.02, -4.13, 0.03, 4.13, 0.04, -4.13, -0.04, 4.13, -0.01, -4.13, 0.01, 4.13, 0.0, -4.13, -0.0, 4.13, -0.0, -4.13, 0.0, 4.13, -0.0, -4.13, -0.0, 4.13, 0.0, -4.13, 0.0, 4.13, -0.0, -4.13, 0.0, 4.11, -0.0, -4.12, -0.02, 4.13, -0.03, -4.01, 0.02], "structure": {"cell_A": [[4.345, 4.345, 0.0], [-4.345, 4.345, 0.0], [0.0, 0.0, 56.0]], "symbols": "Pb Se Pb Se Pb Se Pb Se Pb Se Pb Se Pb Se Pb Se Pb Se Pb Se Pb Se Pb Se Pb Se Pb Se Pb Se Pb Se Mn O Mn O Mn O Mn O Mn O Mn O Mn O Mn O Mn O Mn O Mn O Mn O Mn O Mn O Mn O Mn O Mn O Mn O Mn O Mn O Mn O Mn O Mn O Mn O Mn O Mn O Mn O Mn O Mn O Mn O Mn O Mn O Mn O Mn O Mn O Mn O", "substrate_atoms": 32, "positions_from_the_learned_potential_A": [[2.17, 2.17, 6.87], [-0.0, 8.68, 6.85], [4.34, 4.34, 9.75], [2.17, 2.17, 9.76], [2.17, 2.17, 12.96], [0.0, 0.0, 12.96], [0.0, 0.0, 16.03], [2.17, 2.17, 16.03], [2.17, 2.17, 19.11], [0.0, 0.0, 19.11], [0.0, 0.0, 22.18], [2.17, 2.17, 22.18], [2.19, 2.24, 25.35], [0.01, 0.08, 25.41], [-0.0, 8.55, 28.27], [2.18, 2.29, 28.27], [2.17, 6.52, 6.87], [-0.0, 4.34, 6.85], [-0.0, 4.34, 9.75], [2.17, 6.51, 9.76], [-2.17, 2.17, 12.96], [0.0, 4.35, 12.96], [0.0, 4.35, 16.03], [-2.17, 2.17, 16.03], [-2.17, 2.17, 19.11], [0.0, 4.35, 19.11], [0.0, 4.35, 22.18], [-2.17, 2.17, 22.18], [-2.17, 2.23, 25.34], [0.01, 4.42, 25.4], [0.0, 4.2, 28.27], [-2.16, 2.3, 28.27], [-0.35, 5.34, 49.15], [-0.35, 3.16, 49.15], [1.83, 3.16, 49.15], [-2.52, 5.34, 49.15], [-0.3, 3.12, 46.92], [1.87, 3.12, 46.92], [-2.48, 5.29, 46.92], [-0.3, 5.29, 46.92], [1.91, 3.07, 44.69], [-2.43, 5.25, 44.69], [-0.26, 5.25, 44.69], [-0.26, 3.07, 44.69], [-2.39, 5.2, 42.46], [-0.21, 5.2, 42.46], [-0.21, 3.03, 42.46], [1.96, 3.03, 42.46], [-0.17, 5.16, 40.24], [-0.17, 2.99, 40.24], [2.0, 2.99, 40.24], [-2.34, 5.16, 40.24], [-0.13, 2.94, 38.01], [2.05, 2.94, 38.01], [-2.3, 5.11, 38.01], [-0.13, 5.11, 38.01], [2.09, 2.9, 35.78], [-2.25, 5.07, 35.78], [-0.08, 5.07, 35.78], [-0.08, 2.9, 35.78], [-2.21, 5.03, 33.55], [-0.04, 5.03, 33.55], [-0.04, 2.85, 33.55], [2.14, 2.85, 33.55], [0.01, 4.98, 31.33], [0.01, 2.81, 31.33], [2.18, 2.81, 31.33], [-2.17, 4.98, 31.33], [-2.52, 3.16, 49.15], [1.83, 5.34, 49.15], [-0.35, 0.99, 49.15], [-0.35, 7.51, 49.15], [1.87, 5.29, 46.92], [-0.3, 0.95, 46.92], [-0.3, 7.46, 46.92], [-2.48, 3.12, 46.92], [-0.26, 0.9, 44.69], [-0.26, 7.42, 44.69], [-2.43, 3.07, 44.69], [1.91, 5.25, 44.69], [-0.21, 7.38, 42.46], [-2.39, 3.03, 42.46], [1.96, 5.2, 42.46], [-0.21, 0.86, 42.46], [-2.34, 2.99, 40.24], [2.0, 5.16, 40.24], [-0.17, 0.81, 40.24], [-0.17, 7.33, 40.24], [2.05, 5.11, 38.01], [-0.13, 0.77, 38.01], [-0.13, 7.29, 38.01], [-2.3, 2.94, 38.01], [-0.08, 0.72, 35.78], [-0.08, 7.24, 35.78], [-2.25, 2.9, 35.78], [2.09, 5.07, 35.78], [-0.04, 7.2, 33.55], [-2.21, 2.85, 33.55], [2.14, 5.03, 33.55], [-0.04, 0.68, 33.55], [-2.17, 2.81, 31.33], [2.18, 4.98, 31.33], [0.01, 0.64, 31.33], [0.01, 7.15, 31.33]], "relaxed_positions_A": [[2.17, 2.17, 6.87], [-0.0, 8.68, 6.85], [4.34, 4.34, 9.75], [2.17, 2.17, 9.76], [2.17, 2.17, 12.96], [0.0, 0.0, 12.96], [0.0, 0.0, 16.03], [2.17, 2.17, 16.03], [2.17, 2.17, 19.11], [0.0, 0.0, 19.11], [0.0, 0.0, 22.18], [2.17, 2.17, 22.18], [2.18, 2.23, 25.35], [0.01, 0.08, 25.37], [0.01, 8.62, 28.34], [2.17, 2.32, 28.33], [2.17, 6.52, 6.87], [-0.0, 4.34, 6.85], [-0.0, 4.34, 9.75], [2.17, 6.51, 9.76], [-2.17, 2.17, 12.96], [0.0, 4.35, 12.96], [0.0, 4.35, 16.03], [-2.17, 2.17, 16.03], [-2.17, 2.17, 19.11], [0.0, 4.35, 19.11], [0.0, 4.35, 22.18], [-2.17, 2.17, 22.18], [-2.17, 2.23, 25.35], [0.01, 4.42, 25.37], [0.0, 4.28, 28.34], [-2.17, 2.31, 28.33], [-0.35, 5.33, 49.12], [-0.35, 3.16, 49.12], [1.82, 3.16, 49.12], [-2.52, 5.33, 49.12], [-0.3, 3.11, 46.89], [1.87, 3.11, 46.89], [-2.48, 5.29, 46.89], [-0.3, 5.29, 46.89], [1.91, 3.07, 44.66], [-2.43, 5.24, 44.66], [-0.26, 5.24, 44.66], [-0.26, 3.07, 44.66], [-2.39, 5.2, 42.44], [-0.22, 5.2, 42.44], [-0.22, 3.03, 42.44], [1.96, 3.03, 42.44], [-0.17, 5.15, 40.21], [-0.17, 2.98, 40.21], [2.0, 2.98, 40.21], [-2.34, 5.15, 40.21], [-0.13, 2.94, 37.98], [2.05, 2.94, 37.98], [-2.3, 5.11, 37.98], [-0.13, 5.11, 37.98], [2.09, 2.89, 35.74], [-2.25, 5.06, 35.76], [-0.08, 5.07, 35.76], [-0.08, 2.89, 35.75], [-2.21, 5.01, 33.52], [-0.04, 5.02, 33.52], [-0.03, 2.85, 33.51], [2.13, 2.84, 33.53], [0.01, 4.97, 31.39], [0.0, 2.81, 31.32], [2.19, 2.77, 31.2], [-2.17, 4.95, 31.35], [-2.52, 3.16, 49.12], [1.82, 5.33, 49.12], [-0.35, 0.99, 49.12], [-0.35, 7.5, 49.12], [1.87, 5.29, 46.89], [-0.3, 0.94, 46.89], [-0.3, 7.46, 46.89], [-2.48, 3.11, 46.89], [-0.26, 0.9, 44.66], [-0.26, 7.42, 44.66], [-2.43, 3.07, 44.66], [1.91, 5.24, 44.66], [-0.22, 7.37, 42.44], [-2.39, 3.03, 42.44], [1.96, 5.2, 42.44], [-0.22, 0.85, 42.44], [-2.34, 2.98, 40.21], [2.0, 5.15, 40.21], [-0.17, 0.81, 40.21], [-0.17, 7.33, 40.21], [2.05, 5.11, 37.98], [-0.13, 0.76, 37.98], [-0.13, 7.28, 37.98], [-2.3, 2.94, 37.98], [-0.08, 0.72, 35.76], [-0.08, 7.24, 35.75], [-2.25, 2.89, 35.74], [2.09, 5.06, 35.75], [-0.03, 7.19, 33.51], [-2.21, 2.84, 33.53], [2.13, 5.01, 33.52], [-0.04, 0.67, 33.52], [-2.16, 2.77, 31.2], [2.18, 4.95, 31.35], [0.01, 0.63, 31.39], [0.0, 7.15, 31.32]], "largest_force_eV_per_A": 0.07}, "notes_on_the_results": {"warnings": ["Spin–orbit coupling may close or invert PbSe's gap, so its edges may be out by a few tenths of an eV.", "The comparison with measurements had no search of the whole zone, and took every spin–orbit shift from r²SCAN, so it doesn't test how the edges of PbSe are found here."]}, "run_times": ["structure search with the learned potential PET-MAD and D3 (104 atoms): 97 s on 16 vCPUs (AMD EPYC).", "r²SCAN+rVV10 potentials and edges of a bulk crystal in our DFT code, 2 runs (2 to 4 atoms): 4 to 5 s each on 16 vCPUs (AMD EPYC).", "HSE06 band edges of a bulk crystal in our DFT code, 2 runs (2 to 4 atoms): 6 to 9 s each on 16 vCPUs (AMD EPYC).", "r²SCAN+rVV10 relaxation of a slab in our DFT code, 3 runs (32 to 104 atoms): 125 to 1,886 s each on 16 vCPUs (Intel Xeon).", "r²SCAN+rVV10 single point of a slab in our DFT code, 3 runs (32 to 104 atoms): 15 to 376 s each on 16 vCPUs (AMD EPYC, Intel Xeon).", "HSE06 band edges of PbSe, at listed points and over the zone, in our DFT code (2 atoms): 9 s on 16 vCPUs (Intel Xeon).", "HSE06 band edges of PbSe over the zone, without and with spin–orbit coupling, each started from r²SCAN, in our DFT code (2 atoms): 41 s on 16 vCPUs (Intel Xeon).", "HSE06 band edges of MnO, at listed points and over the zone, in our DFT code (4 atoms): 10 s on 16 vCPUs (Intel Xeon)."]}